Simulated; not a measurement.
{"formula": "FrLuTe4", "space_group": "P4/nbm", "property": "Bader charges", "method": {"name": "r²SCAN+rVV10, with Bader's analysis of the density", "program": "our DFT code", "known_error": "In our tests on over 100 crystals, our DFT code's and VASP's mean charges of an element differed by 0.01 e in the median, and by about 0.3 e at most, in perchlorates, where our DFT code's match a calculation with all the electrons."}, "notes": ["A Bader charge is not an oxidation state: in a salt it's usually smaller, and in an alloy it also counts how the atoms share the space.", "Our own script averages the atoms' charges, and gives any maximum of the density on a bond between two like atoms of a non-metal or metalloid to those atoms.", "The values leave out spin–orbit coupling.", "The remaining notes are on the crystal's structure and ground state.", "Nearly all the compounds of Fr from which the hull is built are copies of like elements' compounds, so a missing competing phase is likelier than usual."], "caution": "The crystal's structure or ground state is in some doubt; see the notes after the results.", "values": {"mean_charges_e": {"Fr": 0.78, "Lu": 1.78, "Te": -0.64}, "mean_basin_volumes_Å3": {"Fr": 45.5, "Lu": 15.8, "Te": 38.9}}, "structure": {"origin_choice": 2, "cell": {"a": 6.795, "c": 9.526}, "sites": [["Fr", "2a", 0.25, 0.25, 0], ["Lu", "2b", 0.25, 0.25, 0.5], ["Te", "8m", 0.104, 0.896, 0.3139]], "relaxed_in": "r²SCAN+rVV10", "starting_structure": "a guess, made by putting other elements into another crystal's structure, with its cell estimated from like compounds, by learned potentials and a fit to DFT's volumes"}, "ground_state": {"method": "r²SCAN+rVV10", "program": "our DFT code", "energy_above_hull_meV_per_atom": 10, "magnetic_order": "none"}, "notes_on_the_results": {"notes": ["The remaining notes are on the crystal's structure and ground state.", "In r²SCAN+rVV10, a gap as narrow as this crystal's is often half the real one, or less."]}, "run_times": {"this_property": ["Our DFT code, r²SCAN+rVV10 single point with Bader charges (12 atoms, 96 k-points): 71 s on 4 vCPUs (Intel Xeon)."]}}